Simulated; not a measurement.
{"formula": "BaMnS3", "space_group": "C2/c", "property": "magnetic ground state among collinear orders", "method": {"name": "r²SCAN", "program": "dft", "known_error": "On insulators without a U in our tests, it told rightly whether a magnet has a net moment or is an antiferromagnet in 124 of 135, missed measured ordered moments by 0.4 μB on average, and gave an order to 9 of 22 that really have none. Its competing phases and elements may have used any of our builds. Put on one zero, their energies agreed within 0.13 meV per atom in nine of ten, but about one magnetic run in fifty ended in another state."}, "notes": ["The moments are spins alone, and a site's is that within a sphere whose radius is about 0.4 of its atom's shortest bond."], "caution": "Some of these results are doubtful; see the notes after them.", "structure": {"cell": {"a": 6.718, "b": 11.579, "c": 5.799, "beta": 95.7}, "sites": [["Ba", "4e", 0, 0.3317, 0.25], ["Mn", "4a", 0, 0, 0], ["S", "4e", 0, 0.8402, 0.25], ["S", "8f", 0.2393, 0.0787, 0.2778]], "relaxed_in": "r²SCAN", "starting_structure": "a guess, made by putting other elements into another crystal's structure, and relaxing or resizing it with learned potentials"}, "values": {"magnetic_order": "antiferromagnetic", "kind_of_order_is_decided_in_this_method": true, "net_moment_μB_per_formula_unit": 0.0, "site_moments_μB": {"Mn": [2.91, -2.91]}, "list_of_orders": [{"order": "the ground state's order (spins opposed in all of the Mn–Mn pairs at 2.91 Å, all at 6.70 Å and none at 6.71 Å)", "energy_meV_per_magnetic_atom": -49}, {"order": "spins opposed in all of the Mn–Mn pairs at 2.91 Å, half at 6.70 Å and all at 6.71 Å", "energy_meV_per_magnetic_atom": -46}, {"order": "spins opposed in all of the Mn–Mn pairs at 2.91 Å, none at 6.70 Å and none at 6.71 Å", "energy_meV_per_magnetic_atom": -41}, {"order": "spins opposed in half of the Mn–Mn pairs at 2.91 Å, all at 6.70 Å and none at 6.71 Å", "energy_meV_per_magnetic_atom": -24}, {"order": "parallel spins", "energy_meV_per_magnetic_atom": 0}]}, "ground_state": {"method": "r²SCAN", "program": "dft", "energy_above_hull_meV_per_atom": 0}, "notes_on_the_results": {"notes": ["By their coarse meshes of k-points, the list's energies can be several meV off.", "The crystal's relaxation began in space group Cc with 10 atoms in the primitive cell, and ended within 0.03 Å of the higher symmetry of space group C2/c.", "Spins are opposed in all of the Mn–Mn pairs at 2.90 Å. The spins form alternating (011) layers, 2.6 Å apart.", "This is the lowest state found from ten collinear starts. The list's distances and energies, per Mn, are from rougher runs with fewer k-points, on the structure relaxed from parallel spins. With the two compared states relaxed and with the full k-points, this state lies 48 meV per Mn below parallel spins. The list leaves out further states, from −23 up.", "Without a U, the gap in r²SCAN of a compound with moments on an open d shell can be several times too narrow."]}}